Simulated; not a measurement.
{"material": "I4/mcm Ta₂B(101) on R-3m Bi₂Te₂Se(0001)", "family": "metals on semiconductors and insulators", "design": {"substrate": "Bi2Te2Se", "film": "Ta2B", "fit": 1}, "method": "One abrupt interface between two stoichiometric slabs in vacuum, at 0 K, with the film strained to the substrate. Indices are on the axes of each space group's standard setting. Each crystal was relaxed beforehand in r²SCAN+rVV10 in VASP. The learned potential PET-MAD ranked its faces and endings, and with D3 chose the arrangement, and but for magnetic metals and some other magnets set the film's thinning and inner displacements and each slab's far face, which DFT holds as they are. r²SCAN+rVV10 in our DFT code (PAW, 480 eV, dipole correction) relaxed up to 6 Å on each side of the interface, and the same atoms of each slab alone, for up to three pairs of endings. The values are those of the pair with the highest work of separation less the cost of its two cuts, which is the potential's. Band edges are those of the unstrained bulk crystals in HSE06, plus any spin–orbit shift, lined up by the atoms' potentials in each slab's middle, and followed to the interface along any field there. The spin–orbit shifts of Bi₂Te₂Se are HSE06's own, on that build. They're how far the whole zone's edges move, against the mean potential, when the coupling is turned on.", "check_against_measurements": {"summary": "The barriers were compared with published measurements on 249 pairs, whatever face was measured and with a pair's two barriers related by its measured gap, and were 0.45 eV off for electrons and 0.53 for holes (root mean square), with the largest misses on wide gaps. Their differences between two substrates under one metal beat predicting none, though for electrons only narrowly without the gaps of over 5 eV, but those between two metals on one substrate didn't: they were 0.44 eV off against 0.38, though 70% of those measured at 0.2 eV or more had the right sign. The works were compared with those of 62 pairs, mostly from liquid drops on ceramics or glass and then raised by 28% (the median by which the solid metals' calculated surface energies exceed their liquids' measured surface tensions), and were 0.76 J/m² too high on average, most of all on nitrides, SiC and diamond, and their differences were worse than predicting none (1.04 against 0.54 J/m²). The dipole is unchecked. Where two metals' barriers were calculated to differ by 0.65 eV or more, the measured difference was typically a third of that, so a ranking of metals is the calculation's, and may not hold in real contacts. The 25 electron barriers that were calculated at 0.6 eV or less, with 1.5 eV or more for holes, were 0.5 eV too low on average. About a fifth of the library was added after this comparison: most of its magnets, ordered alloys and semimetals, every crystal of over 24 atoms, and those with Pr, Nd or a noble gas. Eleven electron barriers with those metals, seven of them Cr's, were then 0.77 eV off, or 0.43 without Cr on BN, which was 2.2 eV too low. Three more were stopped unfinished.", "properties": {"electron barrier": {"bar": "missed, with an error in a change of substrate of 0.63 eV, against a bar of 0.40 and 1.31 for predicting no change", "least_change_taken_as_resolved": "0.65 eV"}, "hole barrier": {"bar": "missed, with an error in a change of substrate of 0.80 eV, against a bar of 0.40 and 1.71 for predicting no change", "least_change_taken_as_resolved": "0.8 eV"}}, "failed": {"a barrier's change between two metals on one substrate": "an error of 0.44 eV, against a bar of 0.40 and 0.38 for predicting no change", "work of separation": "an error in a change of 1.04 J/m², against a bar of 0.45 and 0.54 for predicting no change"}}, "known_limit": "Against measurements of liquid metals on crystals with a gap, this method's works of separation did worse than predicting no change. They are those of ideal, clean faces, and can be many times the measured ones, above all on diamond, SiC and nitrides. Our DFT code often warns that a k-mesh, which is shifted off Γ, lacks the crystal's symmetry. For 107 bulk crystals with that warning, the HSE06 gaps were within 0.1 eV of VASP's. Its effect on the slabs is untested.", "warnings": ["Nothing tests how far the two crystals would react in time, or whether this interface could be grown. Other faces, endings or oxygen contents can give very different values."], "caution": "Some of these results are doubtful; see the notes after them.", "substrate": {"formula": "Bi2Te2Se", "space_group": "R-3m", "lattice_lengths_A": [4.306, 4.306, 30.945], "face": "(0001)", "cells_in_the_ending": 1, "outer_planes_before_relaxing": "Te, Bi at 1.8 Å", "on_the_relaxed_bare_face": "each element's outermost atom lies at a depth of 0.0 Å for Te, 1.8 Å for Bi and 3.6 Å for Se", "hse06_gap_eV": 0.24, "r2scan_rvv10_gap_without_spin_orbit_coupling_eV": 0.54, "spin_orbit_coupling_included": true, "bare_ionisation_energy_eV": 5.41, "bare_electron_affinity_eV": 5.17}, "film": {"formula": "Ta2B", "space_group": "I4/mcm", "lattice_lengths_A": [5.768, 5.768, 4.861], "face": "(101)", "cells_in_the_ending": 1, "outer_planes_before_relaxing": "Ta, B at 0.3 Å, Ta at 0.6 Å, Ta at 1.9 Å", "on_the_relaxed_bare_face": "each element's outermost atom lies at a depth of 0.0 Å for Ta and 0.5 Å for B", "note": "The lattice lengths are the unstrained crystal's, and the bare levels the strained film's.", "bare_work_function_eV": 3.67}, "fit": "5 cells of Ta₂B(101) on 7 of Bi₂Te₂Se(0001), with [10-1] along [10-10], in 112.4 Å² and 210 atoms; the film is strained by +4.5% and −1.1% in the plane and −0.9% along its normal", "values": {"electron_barrier_eV": null, "hole_barrier_eV": null, "work_of_separation_J_per_m2": 2.0, "shortest_distance_across_A": 2.68, "interface_dipole_eV": null}, "standard_errors": {"electron_barrier_eV": null, "hole_barrier_eV": null, "interface_dipole_eV": null}, "definitions": {"electron_barrier_eV": "The substrate's conduction edge less the Fermi level.", "hole_barrier_eV": "The Fermi level less the substrate's valence edge.", "work_of_separation_J_per_m2": "The energy to part the interface into two relaxed slabs, with the film still strained.", "shortest_distance_across_A": "The shortest distance between an atom of the substrate and one of the film.", "interface_dipole_eV": "How far joining raises the film's levels against the substrate's, from where a common vacuum level puts them.", "standard_errors": "Rough allowances for tied endings, a field in a slab, charge in r²SCAN's bands or a semimetal's gap on the k-mesh. They aren't statistical, and leave out the method's own error."}, "search": ["the learned potential PET-MAD, with D3's dispersion, relaxed 32 placings, and has a work of separation of 2.15 J/m² for this one", "Bi₂Te₂Se ends, before relaxing and in one cell of its face, in Te, Bi at 1.8 Å", "Ta₂B ends, before relaxing and in one cell of its face, in Ta, B at 0.3 Å, Ta at 0.6 Å, Ta at 1.9 Å"], "other_endings": [], "bonding": "shortest distance across 2.68 Å (B–Te, the film's atom first); contacts within 1.17 times their covalent radii and 0.7 Å of both atoms' shortest: Ta–Te 19.6 per nm² at 2.75–3.30 Å, Ta–Bi 1.8 per nm² at 3.06–3.13 Å", "structure": {"cell_A": [[0.0, 7.459, 0.0], [-15.072, -3.729, 0.0], [0.0, 0.0, 56.0]], "symbols": "Te Bi Se Bi Te Te Bi Se Bi Te Te Bi Se Bi Te Te Bi Se Bi Te Te Bi Se Bi Te Te Bi Se Bi Te Te Bi Se Bi Te Te Bi Se Bi Te Te Bi Se Bi Te Te Bi Se Bi Te Te Bi Se Bi Te Te Bi Se Bi Te Te Bi Se Bi Te Te Bi Se Bi Te Te Bi Se Bi Te Te Bi Se Bi Te Te Bi Se Bi Te Te Bi Se Bi Te Te Bi Se Bi Te Te Bi Se Bi Te Te Bi Se Bi Te Ta B Ta Ta B Ta Ta B Ta Ta B Ta Ta B Ta Ta B Ta Ta B Ta Ta B Ta Ta B Ta Ta B Ta Ta B Ta Ta B Ta Ta B Ta Ta B Ta Ta B Ta Ta B Ta Ta B Ta Ta B Ta Ta B Ta Ta B Ta Ta B Ta Ta B Ta Ta B Ta Ta B Ta Ta B Ta Ta B Ta Ta B Ta Ta B Ta Ta B Ta Ta B Ta Ta B Ta Ta B Ta Ta B Ta Ta B Ta Ta B Ta", "substrate_atoms": 105, "positions_from_the_learned_potential_A": [[-12.91, 0.0, 7.17], [-10.76, 1.25, 8.93], [-12.91, 2.49, 10.78], [-8.61, 0.0, 12.61], [-10.77, 1.24, 14.37], [-12.92, 2.49, 17.48], [-8.61, 0.0, 19.24], [-10.77, 1.24, 21.08], [-12.92, 2.49, 22.93], [-10.77, 3.73, 24.69], [-10.77, 1.24, 27.79], [-12.92, 2.49, 29.55], [-12.99, -0.11, 31.4], [-8.77, 1.65, 33.79], [-12.34, 2.05, 35.06], [-8.6, 0.0, 7.17], [-6.45, 1.25, 8.93], [-8.61, 2.49, 10.78], [-4.31, 0.0, 12.61], [-6.46, 1.24, 14.37], [-8.61, 2.49, 17.48], [-4.31, 0.0, 19.24], [-6.46, 1.24, 21.08], [-8.61, 2.49, 22.93], [-6.46, 3.73, 24.69], [-6.46, 1.24, 27.79], [-8.61, 2.49, 29.55], [-8.58, 0.04, 31.4], [-5.91, 1.8, 34.9], [-9.23, 3.63, 36.3], [-10.76, 3.73, 7.17], [-8.61, 4.98, 8.93], [-10.76, -1.24, 10.78], [-6.46, 3.73, 12.61], [-8.61, 4.97, 14.37], [-10.77, -1.24, 17.48], [-6.46, 3.73, 19.24], [-8.61, 4.97, 21.08], [-10.77, -1.24, 22.93], [-8.61, -0.0, 24.69], [-8.61, 4.97, 27.79], [-10.77, -1.24, 29.55], [-10.85, 3.77, 31.37], [-8.76, 4.77, 33.0], [-10.9, -1.11, 34.66], [-4.3, 0.0, 7.17], [-2.15, 1.25, 8.93], [-4.3, 2.49, 10.78], [-0.0, 0.0, 12.61], [-2.15, 1.24, 14.37], [-4.31, 2.49, 17.48], [-0.0, 0.0, 19.24], [-2.15, 1.24, 21.08], [-4.31, 2.49, 22.93], [-2.15, 3.73, 24.69], [-2.15, 1.24, 27.79], [-4.31, 2.49, 29.55], [-4.3, 0.06, 31.36], [-3.12, 1.6, 33.25], [-3.21, 3.66, 36.21], [-6.45, 3.73, 7.17], [-4.3, 4.98, 8.93], [-6.45, -1.24, 10.78], [-2.15, 3.73, 12.61], [-4.31, 4.97, 14.37], [-6.46, -1.24, 17.48], [-2.15, 3.73, 19.24], [-4.31, 4.97, 21.08], [-6.46, -1.24, 22.93], [-4.31, -0.0, 24.69], [-4.31, 4.97, 27.79], [-6.46, -1.24, 29.55], [-6.47, 3.77, 31.32], [-4.7, 4.3, 33.39], [-6.97, -1.16, 35.39], [-15.06, -3.72, 7.17], [-12.91, -2.48, 8.93], [-15.07, -1.24, 10.78], [-10.77, 3.73, 12.61], [-12.92, -2.49, 14.37], [-15.07, -1.24, 17.48], [-10.77, 3.73, 19.24], [-12.92, -2.49, 21.08], [-0.0, 2.49, 22.93], [-12.92, -0.0, 24.69], [-12.92, -2.49, 27.79], [-0.0, 2.49, 29.55], [-0.03, 7.34, 31.42], [-12.95, -2.76, 33.45], [-14.92, -1.12, 35.3], [-2.14, 3.73, 7.17], [-15.07, 1.25, 8.93], [-2.15, 6.22, 10.78], [-12.92, 0.0, 12.61], [-0.0, 4.97, 14.37], [-2.15, 6.22, 17.48], [-12.92, 0.0, 19.24], [-0.0, 4.97, 21.08], [-2.15, 6.22, 22.93], [-0.0, 7.46, 24.69], [-15.07, 1.24, 27.79], [-2.15, 6.22, 29.55], [-1.95, 3.75, 31.42], [-14.94, 1.22, 32.87], [-1.02, 6.62, 35.5], [-5.15, 0.52, 48.83], [-7.08, 2.13, 48.38], [-8.21, -0.2, 48.34], [-9.19, 2.02, 47.13], [-7.1, 3.37, 46.91], [-6.04, 1.24, 46.45], [-8.17, -0.13, 45.29], [-7.11, 5.17, 44.83], [-8.11, 2.83, 44.66], [-6.12, 1.35, 43.43], [-7.13, -0.89, 43.12], [-9.13, 0.6, 42.8], [-8.11, 2.84, 41.58], [-7.12, 0.52, 41.39], [-8.18, -1.63, 40.94], [-9.06, 0.73, 39.75], [-7.15, 2.3, 39.27], [-6.17, -0.06, 39.16], [-8.21, -1.57, 37.88], [-7.08, 3.54, 37.93], [-7.99, 1.27, 37.25], [-11.18, 0.52, 48.83], [-13.11, 2.13, 48.38], [-14.24, -0.2, 48.34], [-0.15, 5.75, 47.13], [-13.13, 3.37, 46.91], [-12.06, 1.24, 46.45], [-14.2, -0.13, 45.29], [-13.14, -2.28, 44.83], [-14.14, 2.83, 44.66], [-12.15, 1.35, 43.43], [-13.16, -0.89, 43.12], [-0.09, 4.33, 42.8], [-14.14, 2.86, 41.57], [-13.14, 0.52, 41.39], [-14.19, -1.62, 40.95], [-0.02, 4.47, 39.77], [-13.16, 2.32, 39.25], [-12.21, -0.02, 39.11], [-14.21, -1.53, 37.93], [-13.2, 3.6, 37.95], [-14.16, 1.46, 37.21], [-8.16, 4.25, 48.83], [-10.09, -1.6, 48.38], [-11.22, 3.53, 48.34], [-12.21, -1.71, 47.13], [-10.12, -0.36, 46.91], [-9.05, 4.97, 46.45], [-11.18, 3.6, 45.29], [-10.13, 1.44, 44.83], [-11.12, -0.9, 44.66], [-9.14, 5.08, 43.43], [-10.14, 2.84, 43.12], [-12.15, 4.33, 42.8], [-11.13, -0.87, 41.57], [-10.13, 4.24, 41.4], [-11.19, 2.1, 40.93], [-12.07, 4.46, 39.78], [-10.16, -1.41, 39.28], [-9.21, 3.66, 39.18], [-11.27, 2.22, 37.78], [-10.12, -0.16, 37.89], [-11.25, -2.16, 37.27], [-2.13, 4.25, 48.83], [-4.06, 5.86, 48.38], [-5.2, 3.53, 48.34], [-6.18, 5.75, 47.13], [-4.09, -0.36, 46.91], [-3.02, 4.97, 46.45], [-5.16, 3.6, 45.29], [-4.1, 1.44, 44.83], [-5.1, -0.9, 44.66], [-3.11, 5.08, 43.43], [-4.12, 2.84, 43.12], [-6.12, 4.33, 42.8], [-5.09, -0.88, 41.59], [-4.1, 4.25, 41.39], [-5.14, 2.09, 40.94], [-6.07, 4.44, 39.8], [-4.12, 6.02, 39.31], [-3.18, 3.65, 39.17], [-5.21, 2.18, 37.82], [-4.12, -0.22, 37.9], [-5.23, 5.23, 37.33], [-14.19, -3.21, 48.83], [-1.05, 2.13, 48.38], [-2.18, -0.2, 48.34], [-3.16, 2.02, 47.13], [-1.08, 3.37, 46.91], [-0.01, 1.24, 46.45], [-2.14, -0.13, 45.29], [-1.09, 5.17, 44.83], [-2.08, 2.83, 44.66], [-0.09, 1.35, 43.43], [-1.1, 6.57, 43.12], [-3.1, 0.6, 42.8], [-2.08, 2.85, 41.58], [-1.09, 0.53, 41.39], [-2.14, 5.83, 40.95], [-3.03, 0.71, 39.73], [-1.11, 2.29, 39.3], [-0.15, 7.41, 39.15], [-2.2, 5.89, 37.88], [-1.09, 3.54, 38.0], [-1.92, 1.36, 37.21]], "relaxed_positions_A": [[-12.91, 0.0, 7.17], [-10.76, 1.25, 8.93], [-12.91, 2.49, 10.78], [-8.61, 0.0, 12.61], [-10.77, 1.24, 14.37], [-12.92, 2.49, 17.48], [-8.61, 0.0, 19.24], [-10.77, 1.24, 21.08], [-12.92, 2.49, 22.93], [-10.77, 3.73, 24.69], [-10.77, 1.24, 27.79], [-12.92, 2.49, 29.55], [-12.99, -0.07, 31.39], [-8.77, 1.65, 33.78], [-12.31, 2.0, 35.05], [-8.6, 0.0, 7.17], [-6.45, 1.25, 8.93], [-8.61, 2.49, 10.78], [-4.31, 0.0, 12.61], [-6.46, 1.24, 14.37], [-8.61, 2.49, 17.48], [-4.31, 0.0, 19.24], [-6.46, 1.24, 21.08], [-8.61, 2.49, 22.93], [-6.46, 3.73, 24.69], [-6.46, 1.24, 27.79], [-8.61, 2.49, 29.55], [-8.59, 0.05, 31.44], [-5.96, 1.79, 34.9], [-9.23, 3.63, 36.35], [-10.76, 3.73, 7.17], [-8.61, 4.98, 8.93], [-10.76, -1.24, 10.78], [-6.46, 3.73, 12.61], [-8.61, 4.97, 14.37], [-10.77, -1.24, 17.48], [-6.46, 3.73, 19.24], [-8.61, 4.97, 21.08], [-10.77, -1.24, 22.93], [-8.61, 0.0, 24.69], [-8.61, 4.97, 27.79], [-10.77, -1.24, 29.55], [-10.84, 3.77, 31.39], [-8.72, 4.75, 32.95], [-10.88, -1.19, 34.62], [-4.3, 0.0, 7.17], [-2.15, 1.25, 8.93], [-4.3, 2.49, 10.78], [0.0, 0.0, 12.61], [-2.15, 1.24, 14.37], [-4.31, 2.49, 17.48], [0.0, 0.0, 19.24], [-2.15, 1.24, 21.08], [-4.31, 2.49, 22.93], [-2.15, 3.73, 24.69], [-2.15, 1.24, 27.79], [-4.31, 2.49, 29.55], [-4.27, 0.07, 31.38], [-3.23, 1.6, 33.35], [-3.18, 3.64, 36.25], [-6.45, 3.73, 7.17], [-4.3, 4.98, 8.93], [-6.45, -1.24, 10.78], [-2.15, 3.73, 12.61], [-4.31, 4.97, 14.37], [-6.46, -1.24, 17.48], [-2.15, 3.73, 19.24], [-4.31, 4.97, 21.08], [-6.46, -1.24, 22.93], [-4.31, 0.0, 24.69], [-4.31, 4.97, 27.79], [-6.46, -1.24, 29.55], [-6.43, 3.76, 31.29], [-4.81, 4.34, 33.55], [-7.02, -1.12, 35.43], [-15.06, -3.72, 7.17], [-12.91, -2.48, 8.93], [-15.07, -1.24, 10.78], [-10.77, 3.73, 12.61], [-12.92, -2.49, 14.37], [-15.07, -1.24, 17.48], [-10.77, 3.73, 19.24], [-12.92, -2.49, 21.08], [0.0, 2.49, 22.93], [-12.92, 0.0, 24.69], [-12.92, -2.49, 27.79], [0.0, 2.49, 29.55], [-0.05, 7.31, 31.44], [-12.99, -2.85, 33.53], [-14.86, -1.14, 35.35], [-2.14, 3.73, 7.17], [-15.07, 1.25, 8.93], [-2.15, 6.22, 10.78], [-12.92, 0.0, 12.61], [0.0, 4.97, 14.37], [-2.15, 6.22, 17.48], [-12.92, 0.0, 19.24], [0.0, 4.97, 21.08], [-2.15, 6.22, 22.93], [0.0, 7.46, 24.69], [-15.07, 1.24, 27.79], [-2.15, 6.22, 29.55], [-1.99, 3.71, 31.43], [-14.98, 1.18, 32.84], [-1.01, 6.57, 35.48], [-5.16, 0.5, 48.84], [-7.09, 2.11, 48.39], [-8.22, -0.22, 48.35], [-9.2, 2.0, 47.14], [-7.11, 3.35, 46.92], [-6.04, 1.22, 46.46], [-8.18, -0.15, 45.3], [-7.12, 5.15, 44.84], [-8.12, 2.81, 44.67], [-6.13, 1.32, 43.44], [-7.14, -0.91, 43.13], [-9.14, 0.58, 42.81], [-8.12, 2.84, 41.61], [-7.12, 0.55, 41.36], [-8.17, -1.63, 40.96], [-9.08, 0.7, 39.76], [-7.15, 2.28, 39.3], [-6.15, -0.08, 39.16], [-8.23, -1.57, 37.91], [-7.06, 3.51, 37.91], [-7.97, 1.25, 37.24], [-11.18, 0.5, 48.84], [-13.12, 2.11, 48.39], [-14.25, -0.22, 48.35], [-0.16, 5.73, 47.14], [-13.14, 3.35, 46.92], [-12.07, 1.22, 46.46], [-14.21, -0.15, 45.3], [-13.15, -2.31, 44.84], [-14.15, 2.81, 44.67], [-12.16, 1.32, 43.44], [-13.17, -0.91, 43.13], [-0.1, 4.31, 42.81], [-14.16, 2.84, 41.59], [-13.15, 0.56, 41.36], [-14.18, -1.62, 40.96], [-0.04, 4.45, 39.75], [-13.16, 2.29, 39.32], [-12.19, -0.04, 39.14], [-14.18, -1.54, 37.99], [-13.2, 3.57, 37.95], [-14.08, 1.46, 37.22], [-8.17, 4.23, 48.84], [-10.1, -1.62, 48.39], [-11.23, 3.51, 48.35], [-12.21, -1.73, 47.14], [-10.13, -0.38, 46.92], [-9.06, 4.95, 46.46], [-11.19, 3.58, 45.3], [-10.14, 1.42, 44.84], [-11.13, -0.92, 44.67], [-9.14, 5.05, 43.44], [-10.15, 2.82, 43.13], [-12.16, 4.31, 42.81], [-11.14, -0.89, 41.6], [-10.13, 4.28, 41.37], [-11.17, 2.1, 40.96], [-12.1, 4.42, 39.78], [-10.16, -1.44, 39.35], [-9.19, 3.63, 39.2], [-11.28, 2.21, 37.81], [-10.12, -0.17, 37.9], [-11.22, -2.12, 37.26], [-2.14, 4.23, 48.84], [-4.07, 5.84, 48.39], [-5.21, 3.51, 48.35], [-6.19, 5.73, 47.14], [-4.1, -0.38, 46.92], [-3.03, 4.95, 46.46], [-5.16, 3.58, 45.3], [-4.11, 1.42, 44.84], [-5.1, -0.92, 44.67], [-3.12, 5.05, 43.44], [-4.13, 2.82, 43.13], [-6.13, 4.31, 42.81], [-5.11, -0.89, 41.6], [-4.1, 4.28, 41.36], [-5.14, 2.09, 40.96], [-6.08, 4.42, 39.79], [-4.12, 5.99, 39.36], [-3.17, 3.63, 39.19], [-5.19, 2.14, 37.84], [-4.12, -0.24, 37.89], [-5.2, 5.19, 37.32], [-14.2, -3.23, 48.84], [-1.06, 2.11, 48.39], [-2.19, -0.22, 48.35], [-3.17, 2.0, 47.14], [-1.08, 3.35, 46.92], [-0.02, 1.22, 46.46], [-2.15, -0.15, 45.3], [-1.1, 5.15, 44.84], [-2.09, 2.81, 44.67], [-0.1, 1.32, 43.44], [-1.11, 6.55, 43.13], [-3.11, 0.58, 42.81], [-2.09, 2.84, 41.61], [-1.1, 0.55, 41.36], [-2.14, 5.82, 40.96], [-3.05, 0.67, 39.74], [-1.13, 2.26, 39.35], [-0.13, 7.39, 39.15], [-2.2, 5.88, 37.87], [-1.1, 3.5, 37.99], [-1.87, 1.32, 37.22]], "largest_force_eV_per_A": 0.028}, "notes_on_the_results": {"warnings": ["Spin–orbit coupling may close or invert Bi₂Te₂Se's gap, so its edges may be out by a few tenths of an eV.", "The Fermi level has reached r²SCAN's own conduction band, whose carriers hold it back, so the barriers are less sure. The edges are read just behind the relaxed atoms.", "The joined cell has rearranged, moving an atom of Bi in Bi₂Te₂Se by 2.1 Å, and another search could end elsewhere.", "The crystals have begun to react or mix, and the values include that. These atoms have lost at least half of their shortest bonds to their own crystal, and are bonded to the other: 1 Bi of Bi₂Te₂Se (from Se to Ta) and 1 Te of Bi₂Te₂Se (from Bi to Ta).", "The comparison with measurements had no search of the whole zone, and took every spin–orbit shift from r²SCAN, so it doesn't test how the edges of Bi₂Te₂Se are found here."], "why_null": "Values of electron_barrier_eV, hole_barrier_eV and interface_dipole_eV that aren't known to be sound are left out."}, "run_times": ["structure search with the learned potential PET-MAD and D3 (210 atoms): 333 s on 16 vCPUs (AMD EPYC).", "r²SCAN+rVV10 potentials and edges of a bulk crystal in our DFT code (5 atoms): 8 s on 16 vCPUs (AMD EPYC).", "HSE06 band edges of a bulk crystal in our DFT code (5 atoms): 10 s on 16 vCPUs (AMD EPYC).", "r²SCAN+rVV10 relaxation of a slab in our DFT code, 3 runs (105 to 210 atoms): 84 to 1,601 s each on 16 vCPUs (AMD EPYC, Intel Xeon).", "r²SCAN+rVV10 single point of a slab in our DFT code (210 atoms): 424 s on 60 vCPUs (AMD EPYC).", "r²SCAN+rVV10 single point of a slab in our DFT code, 2 runs (105 atoms): 191 to 277 s each on 16 vCPUs (AMD EPYC).", "HSE06 band edges of Bi₂Te₂Se, at listed points and over the zone, in our DFT code (5 atoms): 17 s on 16 vCPUs (Intel Xeon).", "HSE06 band edges of Bi₂Te₂Se over the zone, without and with spin–orbit coupling, each started from r²SCAN, in our DFT code (5 atoms): 172 s on 16 vCPUs (Intel Xeon)."]}